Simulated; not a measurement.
{"material": "Fm-3m Pt(111) on R-3 BaSnF₆(11-20)", "family": "metals on semiconductors and insulators", "design": {"substrate": "BaSnF6", "film": "Pt", "fit": 1}, "method": "One abrupt interface between two stoichiometric slabs in vacuum, at 0 K, with the film strained to the substrate. Indices are on the axes of each space group's standard setting. Each crystal was relaxed beforehand in r²SCAN+rVV10 in VASP. The learned potential PET-MAD ranked its faces and endings, and with D3 chose the arrangement, and but for magnetic metals and some other magnets set the film's thinning and inner displacements and each slab's far face, which DFT holds as they are. r²SCAN+rVV10 in our DFT code (PAW, 480 eV, dipole correction) relaxed up to 6 Å on each side of the interface, and the same atoms of each slab alone, for up to three pairs of endings. The values are those of the pair with the highest work of separation less the cost of its two cuts, which is the potential's less what the bare slabs gain in DFT. Band edges are those of the unstrained bulk crystals in HSE06, plus any spin–orbit shift from r²SCAN in VASP, lined up by the atoms' potentials in each slab's middle, and followed to the interface along any field there.", "check_against_measurements": {"summary": "The barriers were compared with published measurements on 249 pairs, whatever face was measured and with a pair's two barriers related by its measured gap, and were 0.45 eV off for electrons and 0.53 for holes (root mean square), with the largest misses on wide gaps. Their differences between two substrates under one metal beat predicting none, though for electrons only narrowly without the gaps of over 5 eV, but those between two metals on one substrate didn't: they were 0.44 eV off against 0.38, though 70% of those measured at 0.2 eV or more had the right sign. The works were compared with those of 62 pairs, mostly from liquid drops on ceramics or glass and then raised by 28% (the median by which the solid metals' calculated surface energies exceed their liquids' measured surface tensions), and were 0.76 J/m² too high on average, most of all on nitrides, SiC and diamond, and their differences were worse than predicting none (1.04 against 0.54 J/m²). The dipole is unchecked. Where two metals' barriers were calculated to differ by 0.65 eV or more, the measured difference was typically a third of that, so a ranking of metals is the calculation's, and may not hold in real contacts. The 25 electron barriers that were calculated at 0.6 eV or less, with 1.5 eV or more for holes, were 0.5 eV too low on average. About a fifth of the library was added after this comparison: most of its magnets, ordered alloys and semimetals, every crystal of over 24 atoms, and those with Pr, Nd or a noble gas. Eleven electron barriers with those metals, seven of them Cr's, were then 0.77 eV off, or 0.43 without Cr on BN, which was 2.2 eV too low. Three more were stopped unfinished.", "properties": {"electron barrier": {"bar": "missed, with an error in a change of substrate of 0.63 eV, against a bar of 0.40 and 1.31 for predicting no change", "least_change_taken_as_resolved": "0.65 eV"}, "hole barrier": {"bar": "missed, with an error in a change of substrate of 0.80 eV, against a bar of 0.40 and 1.71 for predicting no change", "least_change_taken_as_resolved": "0.8 eV"}}, "failed": {"a barrier's change between two metals on one substrate": "an error of 0.44 eV, against a bar of 0.40 and 0.38 for predicting no change", "work of separation": "an error in a change of 1.04 J/m², against a bar of 0.45 and 0.54 for predicting no change"}}, "known_limit": "Against measurements of liquid metals on crystals with a gap, this method's works of separation did worse than predicting no change. They are those of ideal, clean faces, and can be many times the measured ones, above all on diamond, SiC and nitrides.", "warnings": ["Nothing tests how far the two crystals would react in time, or whether this interface could be grown. Other faces, endings or oxygen contents can give very different values."], "substrate": {"formula": "BaSnF6", "space_group": "R-3", "lattice_lengths_A": [7.32, 7.32, 7.318], "face": "(11-20)", "cells_in_the_ending": 1, "outer_planes_before_relaxing": "F, F at 0.4 Å, F at 1.1 Å, BaSn at 1.5 Å", "on_the_relaxed_bare_face": "each element's outermost atom lies at a depth of 0.0 Å for F, 1.4 Å for Sn and 1.6 Å for Ba", "hse06_gap_eV": 7.75, "r2scan_rvv10_gap_without_spin_orbit_coupling_eV": 6.27, "spin_orbit_coupling_included": true, "bare_ionisation_energy_eV": 11.16, "bare_electron_affinity_eV": 3.41}, "film": {"formula": "Pt", "space_group": "Fm-3m", "lattice_lengths_A": [3.935, 3.935, 3.935], "face": "(111)", "cells_in_the_ending": 1, "outer_planes_before_relaxing": "Pt, Pt at 2.3 Å", "note": "The lattice lengths are the unstrained crystal's, and the bare levels the strained film's.", "bare_work_function_eV": 5.81}, "fit": "9 cells of Pt(111) on 2 of BaSnF₆(11-20), with [1-21] along [1-10-1], in 61.9 Å² and 134 atoms; the film is strained by +1.2% and +1.2% in the plane and −1.5% along its normal", "values": {"electron_barrier_eV": 2.03, "hole_barrier_eV": 5.72, "work_of_separation_J_per_m2": 0.44, "shortest_distance_across_A": 2.5, "interface_dipole_eV": 0.37}, "standard_errors": {}, "definitions": {"electron_barrier_eV": "The substrate's conduction edge less the Fermi level.", "hole_barrier_eV": "The Fermi level less the substrate's valence edge.", "work_of_separation_J_per_m2": "The energy to part the interface into two relaxed slabs, with the film still strained.", "shortest_distance_across_A": "The shortest distance between an atom of the substrate and one of the film.", "interface_dipole_eV": "How far joining raises the film's levels against the substrate's, from where a common vacuum level puts them."}, "search": ["the learned potential PET-MAD, with D3's dispersion, relaxed 32 placings, and has a work of separation of 0.52 J/m² for this one", "BaSnF₆ ends, before relaxing and in one cell of its face, in F, F at 0.4 Å, F at 1.1 Å, BaSn at 1.5 Å"], "other_endings": [], "bonding": "shortest distance across 2.50 Å (Pt–F, the film's atom first); contacts within 1.17 times their covalent radii and 0.7 Å of both atoms' shortest: Pt–Ba 3.2 per nm² at 3.79–3.96 Å", "structure": {"cell_A": [[4.88, 0.0, 0.0], [2.437, 12.676, 0.0], [0.0, 0.0, 44.8]], "symbols": "F F F Ba Sn F F F F F F Ba Sn F F F F F F Ba Sn F F F F F F Ba Sn F F F F F F Ba Sn F F F F F F Ba Sn F F F F F F Ba Sn F F F F F F Ba Sn F F F F F F Ba Sn F F F F F F Ba Sn F F F Pt Pt Pt Pt Pt Pt Pt Pt Pt Pt Pt Pt Pt Pt Pt Pt Pt Pt Pt Pt Pt Pt Pt Pt Pt Pt Pt Pt Pt Pt Pt Pt Pt Pt Pt Pt Pt Pt Pt Pt Pt Pt Pt Pt Pt Pt Pt Pt Pt Pt Pt Pt Pt Pt", "substrate_atoms": 80, "positions_from_the_learned_potential_A": [[0.85, 2.13, 6.86], [3.31, 3.86, 7.17], [1.04, 4.99, 7.84], [3.68, 6.33, 8.43], [1.8, 3.18, 8.21], [2.62, 1.41, 8.65], [5.19, 2.67, 9.42], [2.73, 4.04, 9.77], [5.16, 5.48, 10.53], [4.01, 0.5, 10.95], [1.76, 1.79, 11.6], [4.26, 3.17, 11.96], [1.22, 6.33, 12.04], [1.9, 4.52, 12.44], [4.52, 5.83, 13.12], [3.39, 0.87, 13.53], [0.88, 2.3, 14.19], [3.4, 3.68, 14.6], [1.15, 4.98, 15.27], [3.66, 6.34, 15.69], [1.83, 3.17, 15.69], [2.51, 1.36, 16.1], [5.13, 2.66, 16.78], [2.78, 4.04, 17.19], [5.15, 5.47, 17.85], [4.01, 0.51, 18.26], [1.76, 1.81, 18.93], [4.27, 3.18, 19.3], [1.22, 6.34, 19.33], [1.89, 4.54, 19.8], [4.54, 5.84, 20.45], [3.36, 0.86, 20.87], [0.91, 2.29, 21.58], [3.38, 3.68, 21.94], [1.08, 4.96, 22.75], [4.88, 0.04, 22.93], [1.86, 3.16, 23.07], [2.6, 1.38, 23.56], [5.21, 2.57, 24.17], [2.86, 4.18, 24.46], [4.51, 8.47, 6.86], [2.09, 10.2, 7.17], [4.7, 11.33, 7.84], [2.45, 12.66, 8.43], [5.46, 9.52, 8.21], [6.28, 7.75, 8.65], [3.97, 9.0, 9.42], [6.39, 10.38, 9.77], [3.94, 11.82, 10.53], [2.79, 6.84, 10.95], [5.42, 8.13, 11.6], [3.04, 9.51, 11.96], [4.88, 12.67, 12.04], [5.56, 10.86, 12.44], [3.3, 12.16, 13.12], [2.17, 7.21, 13.53], [4.54, 8.63, 14.19], [2.18, 10.02, 14.6], [4.81, 11.32, 15.27], [7.32, 12.68, 15.69], [5.49, 9.51, 15.69], [6.17, 7.69, 16.1], [3.91, 8.99, 16.78], [6.44, 10.38, 17.19], [3.93, 11.8, 17.85], [2.79, 6.85, 18.26], [5.42, 8.15, 18.93], [3.05, 9.51, 19.3], [2.44, 0.0, 19.33], [5.55, 10.88, 19.79], [3.32, 12.18, 20.45], [2.15, 7.2, 20.87], [4.58, 8.63, 21.58], [2.18, 10.02, 21.91], [4.75, 11.3, 22.76], [3.67, 6.38, 22.94], [5.54, 9.5, 23.06], [6.29, 7.71, 23.54], [4.04, 8.89, 24.18], [6.56, 10.51, 24.44], [3.1, 0.23, 37.94], [6.36, 11.5, 35.69], [2.29, 1.64, 33.48], [3.11, 0.24, 31.27], [6.35, 11.53, 29.07], [4.76, 11.6, 26.8], [0.66, 1.64, 37.94], [1.48, 0.23, 35.69], [4.73, 3.04, 33.48], [0.67, 1.64, 31.26], [1.48, 0.26, 29.06], [4.77, 0.3, 26.78], [5.54, 4.46, 37.94], [1.48, 3.04, 35.69], [4.73, 5.86, 33.48], [5.55, 4.46, 31.27], [1.51, 3.07, 29.06], [4.77, 3.11, 26.82], [3.1, 3.05, 37.94], [3.92, 1.64, 35.69], [2.29, 4.45, 33.48], [3.1, 3.05, 31.27], [3.93, 1.67, 29.06], [2.34, 1.69, 26.8], [5.54, 7.27, 37.94], [1.48, 5.86, 35.69], [4.73, 8.68, 33.48], [5.55, 7.26, 31.24], [1.5, 5.87, 29.03], [4.76, 5.97, 26.77], [3.1, 5.86, 37.94], [3.92, 4.45, 35.69], [2.29, 7.27, 33.48], [3.12, 5.86, 31.26], [3.96, 4.47, 29.05], [2.31, 4.57, 26.81], [5.54, 10.09, 37.94], [6.36, 8.68, 35.69], [4.73, 11.49, 33.48], [5.51, 10.08, 31.26], [6.35, 8.71, 29.04], [4.78, 8.75, 26.8], [3.1, 8.68, 37.94], [3.92, 7.27, 35.69], [2.29, 10.09, 33.48], [3.08, 8.68, 31.26], [3.92, 7.3, 29.05], [2.34, 7.35, 26.78], [3.1, 11.5, 37.94], [3.92, 10.09, 35.69], [4.73, 0.23, 33.48], [3.09, 11.5, 31.27], [3.91, 10.12, 29.04], [2.35, 10.18, 26.82]], "relaxed_positions_A": [[0.85, 2.13, 6.86], [3.31, 3.86, 7.17], [1.04, 4.99, 7.84], [3.68, 6.33, 8.43], [1.8, 3.18, 8.21], [2.62, 1.41, 8.65], [5.19, 2.67, 9.42], [2.73, 4.04, 9.77], [5.16, 5.48, 10.53], [4.01, 0.5, 10.95], [1.76, 1.79, 11.6], [4.26, 3.17, 11.96], [1.22, 6.33, 12.04], [1.9, 4.52, 12.44], [4.52, 5.83, 13.12], [3.39, 0.87, 13.53], [0.88, 2.3, 14.19], [3.4, 3.68, 14.6], [1.15, 4.98, 15.27], [3.66, 6.34, 15.69], [1.83, 3.17, 15.69], [2.51, 1.36, 16.1], [5.13, 2.66, 16.78], [2.78, 4.04, 17.19], [5.15, 5.47, 17.85], [4.01, 0.51, 18.26], [1.76, 1.81, 18.93], [4.27, 3.17, 19.36], [1.22, 6.34, 19.34], [1.89, 4.54, 19.76], [4.53, 5.85, 20.43], [3.39, 0.86, 20.86], [0.91, 2.3, 21.52], [3.37, 3.69, 21.9], [1.08, 4.98, 22.66], [4.88, 0.05, 23.02], [1.84, 3.18, 23.03], [2.56, 1.39, 23.49], [5.16, 2.61, 24.08], [2.82, 4.19, 24.41], [4.51, 8.47, 6.86], [2.09, 10.2, 7.17], [4.7, 11.33, 7.84], [2.45, 12.66, 8.43], [5.46, 9.52, 8.21], [6.28, 7.75, 8.65], [3.97, 9.0, 9.42], [6.39, 10.38, 9.77], [3.94, 11.82, 10.53], [2.79, 6.84, 10.95], [5.42, 8.13, 11.6], [3.04, 9.51, 11.96], [4.88, 12.67, 12.04], [5.56, 10.86, 12.44], [3.3, 12.16, 13.12], [2.17, 7.21, 13.53], [4.54, 8.63, 14.19], [2.18, 10.02, 14.6], [4.81, 11.32, 15.27], [7.32, 12.68, 15.69], [5.49, 9.51, 15.69], [6.17, 7.69, 16.1], [3.91, 8.99, 16.78], [6.44, 10.38, 17.19], [3.93, 11.8, 17.85], [2.79, 6.85, 18.26], [5.42, 8.15, 18.93], [3.05, 9.51, 19.35], [2.44, 0.01, 19.34], [5.55, 10.88, 19.76], [3.32, 12.18, 20.45], [2.17, 7.2, 20.85], [4.58, 8.65, 21.54], [2.16, 10.03, 21.87], [4.76, 11.31, 22.73], [3.68, 6.38, 23.0], [5.54, 9.51, 23.04], [6.28, 7.71, 23.45], [4.02, 8.89, 24.12], [6.61, 10.47, 24.39], [3.09, 0.22, 37.93], [6.34, 11.48, 35.67], [2.28, 1.62, 33.46], [3.1, 0.22, 31.27], [6.33, 11.51, 29.07], [4.72, 11.55, 26.82], [0.65, 1.62, 37.93], [1.47, 0.21, 35.67], [4.72, 3.03, 33.46], [0.66, 1.63, 31.27], [1.46, 0.24, 29.08], [4.74, 0.26, 26.8], [5.53, 4.44, 37.93], [1.46, 3.03, 35.67], [4.72, 5.85, 33.46], [5.54, 4.44, 31.27], [1.5, 3.05, 29.06], [4.75, 3.07, 26.83], [3.09, 3.03, 37.93], [3.9, 1.62, 35.67], [2.28, 4.44, 33.46], [3.1, 3.04, 31.27], [3.92, 1.65, 29.07], [2.32, 1.64, 26.82], [5.53, 7.26, 37.93], [1.46, 5.85, 35.67], [4.72, 8.66, 33.46], [5.54, 7.25, 31.25], [1.48, 5.86, 29.06], [4.73, 5.92, 26.8], [3.09, 5.85, 37.93], [3.9, 4.44, 35.67], [2.28, 7.25, 33.46], [3.11, 5.85, 31.26], [3.94, 4.46, 29.06], [2.28, 4.52, 26.83], [5.53, 10.07, 37.93], [6.34, 8.66, 35.67], [4.72, 11.48, 33.46], [5.51, 10.07, 31.27], [6.34, 8.69, 29.06], [4.75, 8.71, 26.82], [3.09, 8.67, 37.93], [3.9, 7.25, 35.67], [2.28, 10.07, 33.46], [3.08, 8.67, 31.26], [3.9, 7.28, 29.07], [2.31, 7.31, 26.8], [3.09, 11.48, 37.93], [3.9, 10.07, 35.67], [4.72, 0.21, 33.46], [3.08, 11.49, 31.27], [3.89, 10.1, 29.06], [2.3, 10.13, 26.83]], "largest_force_eV_per_A": 0.048}, "run_times": ["structure search with the learned potential PET-MAD and D3 (134 atoms): 343 s on 16 vCPUs (AMD EPYC).", "r²SCAN+rVV10 potentials and edges of a bulk crystal in our DFT code (8 atoms): 6 s on 16 vCPUs (AMD EPYC).", "HSE06 band edges of a bulk crystal in our DFT code (8 atoms): 8 s on 16 vCPUs (AMD EPYC).", "r²SCAN+rVV10 relaxation of a slab in our DFT code, 3 runs (54 to 134 atoms): 66 to 874 s each on 16 vCPUs (AMD EPYC).", "r²SCAN+rVV10 single point of a slab in our DFT code (134 atoms): 276 s on 60 vCPUs (AMD EPYC).", "r²SCAN+rVV10 single point of a slab in our DFT code, 2 runs (54 to 80 atoms): 95 to 317 s each on 16 vCPUs (AMD EPYC, Intel Xeon)."]}